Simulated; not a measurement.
{"material": "P6₃/mmc Ti₂AlN(0001) on I4/mmm Ba₄As₂O(101)", "family": "metals on semiconductors and insulators", "design": {"substrate": "Ba4As2O", "film": "Ti2AlN", "fit": 1}, "method": "One abrupt interface between two stoichiometric slabs in vacuum, at 0 K, with the film strained to the substrate. Indices are on the axes of each space group's standard setting. Each crystal was relaxed beforehand in r²SCAN+rVV10 in VASP. The learned potential PET-MAD ranked its faces and endings, and with D3 chose the arrangement, and but for magnetic metals and some other magnets set the film's thinning and inner displacements and each slab's far face, which DFT holds as they are. r²SCAN+rVV10 in our DFT code (PAW, 480 eV, dipole correction) relaxed up to 6 Å on each side of the interface, and the same atoms of each slab alone, for up to three pairs of endings. The values are those of the pair with the highest work of separation less the cost of its two cuts, which is the potential's less what the bare slabs gain in DFT. Band edges are those of the unstrained bulk crystals in HSE06, plus any spin–orbit shift from r²SCAN in VASP, lined up by the atoms' potentials in each slab's middle, and followed to the interface along any field there.", "check_against_measurements": {"summary": "The barriers were compared with published measurements on 249 pairs, whatever face was measured and with a pair's two barriers related by its measured gap, and were 0.45 eV off for electrons and 0.53 for holes (root mean square), with the largest misses on wide gaps. Their differences between two substrates under one metal beat predicting none, though for electrons only narrowly without the gaps of over 5 eV, but those between two metals on one substrate didn't: they were 0.44 eV off against 0.38, though 70% of those measured at 0.2 eV or more had the right sign. The works were compared with those of 62 pairs, mostly from liquid drops on ceramics or glass and then raised by 28% (the median by which the solid metals' calculated surface energies exceed their liquids' measured surface tensions), and were 0.76 J/m² too high on average, most of all on nitrides, SiC and diamond, and their differences were worse than predicting none (1.04 against 0.54 J/m²). The dipole is unchecked. Where two metals' barriers were calculated to differ by 0.65 eV or more, the measured difference was typically a third of that, so a ranking of metals is the calculation's, and may not hold in real contacts. The 25 electron barriers that were calculated at 0.6 eV or less, with 1.5 eV or more for holes, were 0.5 eV too low on average. About a fifth of the library was added after this comparison: most of its magnets, ordered alloys and semimetals, every crystal of over 24 atoms, and those with Pr, Nd or a noble gas. Eleven electron barriers with those metals, seven of them Cr's, were then 0.77 eV off, or 0.43 without Cr on BN, which was 2.2 eV too low. Three more were stopped unfinished.", "properties": {"electron barrier": {"bar": "missed, with an error in a change of substrate of 0.63 eV, against a bar of 0.40 and 1.31 for predicting no change", "least_change_taken_as_resolved": "0.65 eV"}, "hole barrier": {"bar": "missed, with an error in a change of substrate of 0.80 eV, against a bar of 0.40 and 1.71 for predicting no change", "least_change_taken_as_resolved": "0.8 eV"}}, "failed": {"a barrier's change between two metals on one substrate": "an error of 0.44 eV, against a bar of 0.40 and 0.38 for predicting no change", "work of separation": "an error in a change of 1.04 J/m², against a bar of 0.45 and 0.54 for predicting no change"}}, "known_limit": "Against measurements of liquid metals on crystals with a gap, this method's works of separation did worse than predicting no change. They are those of ideal, clean faces, and can be many times the measured ones, above all on diamond, SiC and nitrides. Our DFT code often warns that a k-mesh, which is shifted off Γ, lacks the crystal's symmetry. For 107 bulk crystals with that warning, the HSE06 gaps were within 0.1 eV of VASP's. Its effect on the slabs is untested.", "warnings": ["Nothing tests how far the two crystals would react in time, or whether this interface could be grown. Other faces, endings or oxygen contents can give very different values."], "caution": "Some of these results are doubtful; see the notes after them.", "substrate": {"formula": "Ba4As2O", "space_group": "I4/mmm", "lattice_lengths_A": [5.136, 5.136, 17.242], "face": "(101)", "cells_in_the_ending": 1, "outer_planes_before_relaxing": "Ba, As at 0.9 Å, Ba at 1.6 Å, As at 2.3 Å", "on_the_relaxed_bare_face": "each element's outermost atom lies at a depth of 0.0 Å for Ba, 0.8 Å for As and 3.3 Å for O", "hse06_gap_eV": 1.13, "r2scan_rvv10_gap_without_spin_orbit_coupling_eV": 0.94, "spin_orbit_coupling_included": true, "bare_ionisation_energy_eV": 2.66, "bare_electron_affinity_eV": 1.52}, "film": {"formula": "Ti2AlN", "space_group": "P6_3/mmc", "lattice_lengths_A": [2.975, 2.975, 13.605], "face": "(0001)", "cells_in_the_ending": 1, "outer_planes_before_relaxing": "Ti, N at 1.2 Å, Ti at 2.3 Å", "on_the_relaxed_bare_face": "each element's outermost atom lies at a depth of 0.0 Å for Ti, 1.1 Å for N and 4.5 Å for Al", "note": "The lattice lengths are the unstrained crystal's, and the bare levels the strained film's.", "bare_work_function_eV": 4.89}, "fit": "12 cells of Ti₂AlN(0001) on 2 of Ba₄As₂O(101), with [1-100] along [010], in 92.4 Å² and 166 atoms; the film is strained by +0.8% and −0.3% in the plane and −0.1% along its normal", "values": {"electron_barrier_eV": -0.18, "hole_barrier_eV": 1.32, "work_of_separation_J_per_m2": 1.69, "shortest_distance_across_A": 2.6, "interface_dipole_eV": 3.55}, "standard_errors": {"work_of_separation_J_per_m2": 0.02, "electron_barrier_eV": 0.34, "hole_barrier_eV": 0.34, "interface_dipole_eV": 0.2, "shortest_distance_across_A": 0.3}, "definitions": {"electron_barrier_eV": "The substrate's conduction edge less the Fermi level.", "hole_barrier_eV": "The Fermi level less the substrate's valence edge.", "work_of_separation_J_per_m2": "The energy to part the interface into two relaxed slabs, with the film still strained.", "shortest_distance_across_A": "The shortest distance between an atom of the substrate and one of the film.", "interface_dipole_eV": "How far joining raises the film's levels against the substrate's, from where a common vacuum level puts them.", "standard_errors": "Rough allowances for tied endings, a field in a slab, charge in r²SCAN's bands or a semimetal's gap on the k-mesh. They aren't statistical, and leave out the method's own error."}, "search": ["the learned potential PET-MAD, with D3's dispersion, relaxed 32 placings of 4 pairs of endings, and has a work of separation of 1.87 J/m² for this one", "Ba₄As₂O ends, before relaxing and in one cell of its face, in Ba, As at 0.9 Å, Ba at 1.6 Å, As at 2.3 Å", "Ti₂AlN ends, before relaxing and in one cell of its face, in Ti, N at 1.2 Å, Ti at 2.3 Å"], "other_endings": ["in the same DFT with Ba₄As₂O ending in BaO, Ba at 0.9 Å, As at 1.8 Å, Ba at 2.5 Å, which ranks 0.03 J/m² behind: electron barrier 0.36 eV, hole barrier 0.77 eV, dipole +3.54 eV and work of separation 1.65 J/m², with a bare ionisation energy of 2.12 eV for Ba₄As₂O and Ti–O nearest across (its joined cell's furthest atom, of O, moved 2.19 Å; less sure, for a rearranged joined cell and the start of a reaction or of mixing)", "in the same DFT with Ti₂AlN ending in Al, Ti at 2.2 Å, which ranks 0.78 J/m² behind: electron barrier −0.16 eV, hole barrier 1.30 eV, dipole +2.68 eV and work of separation 0.90 J/m², with a bare work function of 4.04 eV for Ti₂AlN and Al–As nearest across (its joined cell's furthest atom, of Ba, moved 1.03 Å; less sure, for charge in r²SCAN's own bands, a negative barrier and the start of a reaction or of mixing)", "another pair of endings ties with the first, in this ranking or in the potential's alone, so its values could have come first"], "bonding": "shortest distance across 2.60 Å (Ti–As, the film's atom first); contacts within 1.17 times their covalent radii and 0.7 Å of both atoms' shortest: Ti–As 6.5 per nm² at 2.60–2.82 Å, Ti–Ba 5.4 per nm² at 3.07–3.54 Å", "structure": {"cell_A": [[5.136, 0.0, 0.0], [0.0, 17.991, 0.0], [0.0, 0.0, 50.4]], "symbols": "Ba O Ba As Ba As Ba Ba O Ba As Ba As Ba Ba O Ba As Ba As Ba Ba O Ba As Ba As Ba Ba O Ba As Ba As Ba Ba O Ba As Ba As Ba Ba O Ba As Ba As Ba Ba O Ba As Ba As Ba Ba O Ba As Ba As Ba Ba O Ba As Ba As Ba Al Ti N Ti Al Ti N Ti Al Ti N Ti Al Ti N Ti Al Ti N Ti Al Ti N Ti Al Ti N Ti Al Ti N Ti Al Ti N Ti Al Ti N Ti Al Ti N Ti Al Ti N Ti Al Ti N Ti Al Ti N Ti Al Ti N Ti Al Ti N Ti Al Ti N Ti Al Ti N Ti Al Ti N Ti Al Ti N Ti Al Ti N Ti Al Ti N Ti Al Ti N Ti Al Ti N Ti", "substrate_atoms": 70, "positions_from_the_learned_potential_A": [[2.56, 6.99, 6.7], [5.13, 7.69, 6.89], [2.56, 0.97, 7.94], [2.57, 4.23, 8.71], [0.0, 6.25, 9.05], [2.56, 8.77, 9.77], [5.14, 2.93, 10.84], [2.57, 5.86, 11.63], [0.0, 5.86, 11.63], [0.0, 8.76, 12.49], [2.57, 2.89, 13.42], [0.0, 5.13, 14.09], [2.57, 7.38, 14.76], [0.0, 1.5, 15.69], [2.57, 4.4, 16.55], [0.0, 4.4, 16.55], [0.0, 7.29, 17.42], [2.57, 1.42, 18.35], [0.0, 3.67, 19.01], [2.57, 5.91, 19.68], [0.0, 0.04, 20.61], [2.57, 2.93, 21.48], [0.0, 2.93, 21.48], [0.0, 5.83, 22.34], [0.0, 8.95, 23.27], [0.0, 2.2, 23.94], [2.57, 4.44, 24.61], [2.53, 7.58, 25.37], [2.63, 1.43, 26.51], [0.06, 1.8, 26.65], [5.12, 4.38, 26.9], [5.07, 7.53, 27.7], [0.16, 0.74, 29.18], [2.84, 2.9, 30.27], [2.57, 6.08, 29.39], [5.13, 15.99, 6.7], [2.56, 16.69, 6.89], [5.13, 9.96, 7.94], [0.0, 13.22, 8.71], [2.57, 15.24, 9.05], [5.13, 17.77, 9.77], [2.57, 11.93, 10.84], [0.0, 14.86, 11.63], [2.57, 14.86, 11.63], [2.57, 17.75, 12.49], [0.0, 11.88, 13.42], [2.57, 14.13, 14.09], [0.0, 16.37, 14.76], [2.57, 10.5, 15.69], [0.0, 13.39, 16.55], [2.57, 13.39, 16.55], [2.57, 16.29, 17.42], [0.0, 10.42, 18.35], [2.57, 12.66, 19.01], [0.0, 14.9, 19.68], [2.57, 9.03, 20.61], [0.0, 11.93, 21.48], [2.57, 11.93, 21.48], [2.57, 14.82, 22.34], [2.57, 17.95, 23.27], [2.57, 11.19, 23.94], [0.0, 13.44, 24.61], [0.08, 16.59, 25.41], [5.04, 10.42, 26.4], [2.47, 10.82, 26.65], [2.7, 13.38, 26.92], [2.77, 16.53, 27.84], [2.12, 9.79, 29.15], [4.33, 11.92, 30.35], [0.29, 14.95, 29.47], [4.23, 11.95, 43.7], [3.37, 13.45, 41.47], [2.51, 11.96, 40.3], [4.23, 11.96, 39.14], [3.38, 13.46, 36.94], [4.24, 11.95, 34.71], [2.54, 11.96, 33.56], [3.37, 13.47, 32.39], [4.23, 14.95, 43.7], [3.37, 16.45, 41.47], [2.51, 14.95, 40.3], [4.23, 14.95, 39.14], [3.38, 16.45, 36.94], [4.22, 14.95, 34.74], [2.52, 14.96, 33.62], [3.38, 16.44, 32.41], [1.66, 13.45, 43.7], [0.8, 14.95, 41.47], [5.08, 13.45, 40.3], [1.66, 13.46, 39.14], [0.81, 14.96, 36.94], [1.67, 13.44, 34.73], [5.09, 13.45, 33.59], [0.81, 14.96, 32.52], [4.23, 17.95, 43.7], [3.37, 1.46, 41.47], [2.51, 17.95, 40.3], [4.23, 17.95, 39.14], [3.38, 1.46, 36.94], [4.22, 17.95, 34.73], [2.51, 17.94, 33.59], [3.37, 1.42, 32.39], [1.66, 16.45, 43.7], [0.8, 17.95, 41.47], [5.08, 16.45, 40.3], [1.66, 16.45, 39.14], [0.81, 17.95, 36.94], [1.66, 16.46, 34.75], [5.07, 16.45, 33.63], [0.79, 17.91, 32.46], [4.23, 2.96, 43.7], [3.37, 4.46, 41.47], [2.51, 2.96, 40.3], [4.23, 2.96, 39.14], [3.38, 4.46, 36.94], [4.24, 2.96, 34.69], [2.51, 2.95, 33.56], [3.36, 4.46, 32.42], [1.66, 1.46, 43.7], [0.8, 2.96, 41.47], [5.08, 1.46, 40.3], [1.66, 1.46, 39.14], [0.81, 2.96, 36.94], [1.65, 1.46, 34.7], [5.09, 1.46, 33.56], [0.86, 2.97, 32.36], [4.23, 5.95, 43.7], [3.37, 7.46, 41.47], [2.51, 5.96, 40.3], [4.23, 5.96, 39.14], [3.38, 7.46, 36.94], [4.22, 5.95, 34.73], [2.5, 5.97, 33.61], [3.36, 7.47, 32.46], [1.66, 4.46, 43.7], [0.8, 5.96, 41.47], [5.08, 4.46, 40.3], [1.66, 4.46, 39.14], [0.81, 5.96, 36.94], [1.65, 4.46, 34.71], [5.09, 4.46, 33.56], [0.77, 5.97, 32.44], [4.23, 8.95, 43.7], [3.37, 10.45, 41.47], [2.51, 8.96, 40.3], [4.23, 8.96, 39.14], [3.38, 10.46, 36.94], [4.23, 8.96, 34.73], [2.51, 8.94, 33.62], [3.38, 10.45, 32.42], [1.66, 7.45, 43.7], [0.8, 8.96, 41.47], [5.08, 7.46, 40.3], [1.66, 7.46, 39.14], [0.81, 8.96, 36.94], [1.65, 7.45, 34.75], [5.08, 7.46, 33.61], [0.82, 8.94, 32.45], [1.66, 10.45, 43.7], [0.8, 11.95, 41.47], [5.08, 10.46, 40.3], [1.66, 10.46, 39.14], [0.81, 11.96, 36.94], [1.67, 10.46, 34.72], [5.1, 10.46, 33.56], [0.82, 11.97, 32.41]], "relaxed_positions_A": [[2.56, 6.99, 6.7], [5.13, 7.69, 6.89], [2.56, 0.97, 7.94], [2.57, 4.23, 8.71], [0.0, 6.25, 9.05], [2.56, 8.77, 9.77], [5.14, 2.93, 10.84], [2.57, 5.86, 11.63], [0.0, 5.86, 11.63], [0.0, 8.76, 12.49], [2.57, 2.89, 13.42], [0.0, 5.13, 14.09], [2.57, 7.38, 14.76], [0.0, 1.5, 15.69], [2.57, 4.4, 16.55], [0.0, 4.4, 16.55], [0.0, 7.29, 17.42], [2.57, 1.42, 18.35], [0.0, 3.67, 19.01], [2.57, 5.91, 19.68], [0.0, 0.04, 20.61], [2.57, 2.93, 21.48], [0.0, 2.93, 21.48], [0.0, 5.83, 22.34], [0.0, 8.95, 23.27], [0.0, 2.2, 23.94], [2.57, 4.44, 24.61], [2.52, 7.56, 25.45], [2.69, 1.33, 26.47], [0.14, 1.66, 26.58], [5.11, 4.27, 26.99], [5.13, 7.42, 27.65], [0.36, 0.54, 29.24], [3.89, 3.15, 30.3], [2.64, 6.14, 29.43], [5.13, 15.99, 6.7], [2.56, 16.69, 6.89], [5.13, 9.96, 7.94], [0.0, 13.22, 8.71], [2.57, 15.24, 9.05], [5.13, 17.77, 9.77], [2.57, 11.93, 10.84], [0.0, 14.86, 11.63], [2.57, 14.86, 11.63], [2.57, 17.75, 12.49], [0.0, 11.88, 13.42], [2.57, 14.13, 14.09], [0.0, 16.37, 14.76], [2.57, 10.5, 15.69], [0.0, 13.39, 16.55], [2.57, 13.39, 16.55], [2.57, 16.29, 17.42], [0.0, 10.42, 18.35], [2.57, 12.66, 19.01], [0.0, 14.9, 19.68], [2.57, 9.03, 20.61], [0.0, 11.93, 21.48], [2.57, 11.93, 21.48], [2.57, 14.82, 22.34], [2.57, 17.95, 23.27], [2.57, 11.19, 23.94], [0.0, 13.44, 24.61], [0.12, 16.58, 25.46], [4.99, 10.32, 26.41], [2.42, 10.77, 26.59], [2.66, 13.31, 26.94], [2.81, 16.45, 27.79], [1.83, 9.85, 29.27], [4.19, 11.96, 30.31], [0.22, 14.89, 29.46], [4.19, 12.04, 43.68], [3.33, 13.54, 41.45], [2.48, 12.04, 40.28], [4.19, 12.04, 39.13], [3.34, 13.54, 36.92], [4.19, 12.05, 34.66], [2.5, 12.04, 33.47], [3.32, 13.56, 32.33], [4.19, 15.04, 43.68], [3.33, 16.54, 41.45], [2.48, 15.04, 40.28], [4.19, 15.04, 39.13], [3.34, 16.54, 36.92], [4.18, 15.03, 34.7], [2.48, 15.05, 33.54], [3.35, 16.54, 32.38], [1.62, 13.54, 43.68], [0.77, 15.04, 41.45], [5.04, 13.54, 40.28], [1.62, 13.54, 39.13], [0.77, 15.04, 36.92], [1.63, 13.53, 34.68], [5.04, 13.53, 33.5], [0.77, 15.06, 32.48], [4.19, 18.04, 43.68], [3.33, 1.55, 41.45], [2.48, 18.04, 40.28], [4.19, 18.04, 39.13], [3.34, 1.55, 36.92], [4.17, 18.06, 34.69], [2.47, 18.03, 33.53], [3.31, 1.52, 32.33], [1.62, 16.54, 43.68], [0.77, 18.04, 41.45], [5.04, 16.54, 40.28], [1.62, 16.54, 39.13], [0.77, 18.04, 36.92], [1.63, 16.55, 34.71], [5.03, 16.54, 33.58], [0.76, 18.02, 32.45], [4.19, 3.04, 43.68], [3.33, 4.55, 41.45], [2.48, 3.05, 40.28], [4.19, 3.05, 39.13], [3.34, 4.55, 36.92], [4.18, 3.05, 34.64], [2.47, 3.04, 33.46], [3.3, 4.59, 32.39], [1.62, 1.54, 43.68], [0.77, 3.05, 41.45], [5.04, 1.55, 40.28], [1.62, 1.55, 39.13], [0.77, 3.05, 36.92], [1.61, 1.57, 34.66], [5.04, 1.57, 33.48], [0.77, 3.06, 32.27], [4.19, 6.04, 43.68], [3.33, 7.54, 41.45], [2.48, 6.05, 40.28], [4.19, 6.05, 39.13], [3.34, 7.55, 36.92], [4.18, 6.03, 34.71], [2.45, 6.06, 33.58], [3.32, 7.55, 32.47], [1.62, 4.54, 43.68], [0.77, 6.04, 41.45], [5.04, 4.55, 40.28], [1.62, 4.55, 39.13], [0.77, 6.05, 36.92], [1.6, 4.53, 34.68], [5.04, 4.54, 33.48], [0.76, 6.07, 32.43], [4.19, 9.04, 43.68], [3.33, 10.54, 41.45], [2.48, 9.04, 40.28], [4.19, 9.05, 39.13], [3.34, 10.55, 36.92], [4.19, 9.06, 34.7], [2.46, 9.05, 33.57], [3.33, 10.51, 32.38], [1.62, 7.54, 43.68], [0.77, 9.04, 41.45], [5.04, 7.55, 40.28], [1.62, 7.55, 39.13], [0.77, 9.05, 36.92], [1.61, 7.55, 34.72], [5.04, 7.55, 33.56], [0.78, 9.04, 32.44], [1.62, 10.54, 43.68], [0.77, 12.04, 41.45], [5.04, 10.54, 40.28], [1.62, 10.54, 39.13], [0.77, 12.04, 36.92], [1.62, 10.57, 34.68], [5.05, 10.56, 33.49], [0.78, 12.05, 32.32]], "largest_force_eV_per_A": 0.065}, "notes_on_the_results": {"warnings": ["Alone, the slab of Ba₄As₂O carries a field, by which its bare levels were moved 0.15 eV.", "The Fermi level has reached r²SCAN's own conduction band, whose carriers hold it back, so the barriers are less sure. The edges are read just behind the relaxed atoms.", "A negative barrier's size isn't reliable, since the edges were corrected after the charge had settled, and the k-mesh misses the band's extremum. It means that there is little or no barrier, and that the other is about the gap.", "The joined cell has rearranged, moving an atom of As in Ba₄As₂O by 1.5 Å, and another search could end elsewhere.", "The crystals have begun to react or mix, and the values include that. These atoms have lost at least half of their shortest bonds to their own crystal, and are bonded to the other: 1 As of Ba₄As₂O (from Ba to Ti)."]}, "run_times": ["structure search with the learned potential PET-MAD and D3 (166 atoms): 277 s on 16 vCPUs (AMD EPYC).", "r²SCAN+rVV10 potentials and edges of a bulk crystal in our DFT code (7 atoms): 6 s on 16 vCPUs (AMD EPYC).", "HSE06 band edges of a bulk crystal in our DFT code (7 atoms): 10 s on 16 vCPUs (AMD EPYC).", "r²SCAN+rVV10 relaxation of a slab in our DFT code (166 atoms): 4,794 s on 16 vCPUs (Intel Xeon).", "r²SCAN+rVV10 relaxation of a slab in our DFT code, 7 runs (70 to 166 atoms): 124 to 1,221 s each on 16 vCPUs (AMD EPYC, Intel Xeon).", "r²SCAN+rVV10 single point of a slab in our DFT code, 7 runs (70 to 166 atoms): 98 to 762 s each on 16 vCPUs (Intel Xeon)."]}